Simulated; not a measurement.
{"formula": "FrK2Sb", "space_group": "Fm-3m", "property": "effective masses", "method": {"name": "r²SCAN+rVV10 without spin–orbit coupling or phonons, as the bare bands' conductivity masses, averaged over each edge's carriers at 300 K", "program": "The DFT code and BoltzTraP2 26.3.1", "known_error": "In our tests against HSE06 with spin–orbit coupling, r²SCAN's mean masses were 8% off for the electrons of 12 semiconductors and 13% off for the holes of nine, which were mostly too light."}, "notes": ["The distance to the next band is the least at one k-point, among the states within 0.1 eV of the edge.", "Spin–orbit coupling on its heavy atoms can change the masses markedly.", "Spin–orbit coupling splits a degenerate valence top, and in our tests on nine cubic crystals made the holes' density-of-states mass 1.8 times lighter.", "The remaining notes are on the crystal's structure and ground state.", "Nearly all the compounds of Fr from which the hull is built are copies of like elements' compounds, so a missing competing phase is likelier than usual.", "The gap in r²SCAN+rVV10 is typically 20 to 30% too narrow, by our tests.", "With spin–orbit coupling a gap in r²SCAN+rVV10 is usually too narrow, so it needn't be nearer the real one than the gap without."], "values": {"electron_mass_mₑ": 0.15, "electron_density_of_states_mass_mₑ": 0.14, "effective_density_of_conduction_states_at_300_K_per_cm3": 1.4e+18, "conduction_bottom_at": "Γ", "distance_to_the_next_conduction_band_eV": 1.07, "hole_mass_mₑ": 1.1, "hole_density_of_states_mass_mₑ": 6.9, "effective_density_of_valence_states_at_300_K_per_cm3": 4.6e+20, "valence_top_at": "Γ", "distance_to_the_next_valence_band_eV": 0.0}, "structure": {"cell": {"a": 8.627}, "sites": [["Fr", "4a", 0, 0, 0], ["K", "8c", 0.25, 0.25, 0.25], ["Sb", "4b", 0.5, 0.5, 0.5]], "relaxed_in": "r²SCAN+rVV10", "starting_structure": "a guess, made by putting other elements into another crystal's structure, with its cell estimated from like compounds, by learned potentials and a fit to DFT's volumes"}, "ground_state": {"method": "r²SCAN+rVV10", "program": "dft", "energy_above_hull_meV_per_atom": 0, "magnetic_order": "none"}, "notes_on_the_results": {"notes": ["Three bands meet at the valence top, to within 5 meV."]}, "run_times": {"this_property": ["r²SCAN+rVV10 single point with band energies, 5 runs (4 atoms, 4×4×4 k-mesh): from 9 s (bands at 1 k-point) to 33 s (bands at 247 k-points) on 4 vCPUs (Intel Xeon), summing to 1.7 min.", "r²SCAN+rVV10 single point with band energies, 2 runs (4 atoms, 4×4×4 k-mesh, bands at 320 k-points): 9 s each on 16 vCPUs (Intel Xeon).", "BoltzTraP2, band interpolation and Boltzmann transport (4 atoms, 4 bands, 548 irreducible k-points): 15 s on 4 vCPUs (Intel Xeon).", "Together these used 12 vCPU-minutes."]}}